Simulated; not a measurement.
{"formula": "V3WS6", "space_group": "P6_322", "property": "Bader charges", "method": {"name": "r²SCAN, with Bader's analysis of the density", "program": "our DFT code", "known_error": "In our tests on over 100 crystals, our DFT code's and VASP's mean charges of an element differed by 0.01 e in the median, and by about 0.3 e at most, in perchlorates, where our DFT code's match a calculation with all the electrons."}, "notes": ["A Bader charge is not an oxidation state: in a salt it's usually smaller, and in an alloy it also counts how the atoms share the space.", "Our own script averages the atoms' charges, and gives any maximum of the density on a bond between two like atoms of a non-metal or metalloid to those atoms.", "The values leave out spin–orbit coupling.", "The remaining notes are on the crystal's structure and ground state.", "The ground state's band edges weren't searched for again with spin–orbit coupling, so its gap with that may be too wide. The ground state's two gaps alone don't show whether spin–orbit coupling has inverted the bands.", "r²SCAN can choose the wrong magnetic order, or give one to a crystal that really has none."], "caution": "The crystal's structure or ground state is in some doubt; see the notes after the results.", "values": {"mean_charges_e": {"V": 1.39, "W": 1.49, "S": -0.94}, "mean_basin_volumes_Å3": {"W": 13.9, "V": 9.4, "S": 19.9}}, "structure": {"cell": {"a": 5.583, "c": 11.985}, "sites": [["W", "2c", "1/3", "2/3", 0.25], ["V", "2a", 0, 0, 0], ["V", "4f", "1/3", "2/3", 0.5026], ["S", "12i", 0.0026, 0.3353, 0.1224]], "relaxed_in": "r²SCAN", "starting_structure": "a guess, made by putting other elements into a known structure and scaling its cell"}, "ground_state": {"method": "r²SCAN", "program": "our DFT code", "energy_above_hull_meV_per_atom": 234, "magnetic_order": "antiferromagnetic"}, "notes_on_the_results": {"notes": ["The remaining notes are on the crystal's structure and ground state.", "In its magnetic order, a distortion strains the crystal by up to 0.2% and shifts atoms by up to 0.01 Å, which is averaged out in the structure that is given.", "Calculated moments can open a gap as narrow as this crystal's in one that is really a metal, as r²SCAN's do in TaSe₂, though a real gap may also be wider."]}, "run_times": {"this_property": ["Our DFT code, r²SCAN single point with Bader charges (40 atoms, 250 k-points, spin-polarised): 16 min on 16 vCPUs (Intel Xeon)."]}}